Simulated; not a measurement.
{"series": "Local modes of Sn_Ge–F_i in SiGe, ordered as zinc blende (the real alloy is random), by charge", "what_changes": "the charge", "about": "These values are gathered from the members' own records, and the series may have further members that aren't given here. A pair of members is compared in the methods that have both. The methods disagree on it if two put it in opposite orders, each by more than any stated margin, and it's otherwise too close to tell if one is within that margin. Signs are counted likewise. A percentage is null where the mean size is within the margin. Agreement between methods doesn't show that they're right.", "quantities": [{"quantity": "the harmonic wavenumber of the highest local vibrational mode of the defect's light atoms and their neighbours, in cm⁻¹", "methods_and_checks": ["Plane-wave PAW DFT in VASP, by finite displacements, in cells of 64 to 224 sites. Each method relaxes the defect itself, on one fixed lattice. A mode counts as local only outside the host's phonon bands, so a defect with none may still vibrate faster than one whose mode lies in a gap between them. Another method's value is for the mode that is highest in r²SCAN, though it may not be that method's own highest. It's r²SCAN's value times their ratio, which may be from a smaller cell or fewer k-points. A small v is a vacancy. For modes of heavier atoms, r²SCAN passed a check against 45 measured lines in semiconductors, with none in an oxide. It found no mode for one. Its harmonic values of the rest were 2.0% off on average and 9% at worst, and its changes between defects in one host were 8% off, with the right sign in 269 of the 270 that were over 3%. HSE06 was about 2% off, and PBEsol and RPBE 3 to 4% too low."], "members": [{"member": "-1", "note": "In r²SCAN it lies 6% above the host's phonon bands. The light atom with the largest share is F (24%), which is nearest to Si at 1.80 Å. It's sensitive to the cell's size.", "r²SCAN": 442.0, "PBEsol": 417.0}, {"member": "+1", "note": "In r²SCAN it lies 67% above the host's phonon bands. The light atom with the largest share is F (67%), which is nearest to Si at 1.68 Å and Sn at 2.14 Å.", "r²SCAN": 695.0, "HSE06": 704.0, "PBEsol": 649.0, "RPBE": 646.0}], "agreement": {"margin": 10.0, "all methods": {"on_each_member's_sign": {"agree": 2, "disagree": 0}, "on_each_pair's_order": {"agree": 1, "disagree": 0}}, "PBEsol against r²SCAN": {"on_each_member's_sign": {"agree": 2, "disagree": 0}, "on_each_pair's_order": {"agree": 1, "disagree": 0}, "mean_difference": -35.5, "mean_absolute_difference_as_percent_of_the_mean_size": 6.2, "mean_absolute_difference_in_changes_between_members_as_percent_of_their_mean_size": 8.3}}}]}